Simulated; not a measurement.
{"reaction": "SiHCl3 + HI → SiHCl2I + HCl", "what": "Protolysis in the gas: the I of HI takes the place of Cl on Si, and that leaves with its H.", "about": "One reaction of two uncharged molecules in the gas. The first is a precursor for atomic layer or chemical vapour deposition, a fragment of one or the product of its earlier exchanges, and the other a co-reactant, etchant, by-product or radical that it may meet. Such reactions run where doses overlap, and are only analogues of those on a surface. The reaction was listed by rule, so the same pair may react faster in another way, and its molecules may never have been made. Each is taken as a monomer, though some, such as BH3 and many of Al's, dimerise. Formulas show which atoms are joined, and no multiple bonds.", "method": {"program": "PySCF 2.15.1, in Gaussian basis sets with density fitting. Elements beyond Kr have scalar-relativistic core potentials, and lighter ones no relativity.", "search": "The learned potential OrbMol-v2 searched each molecule's shapes, conformers and spins. It sought the path from random guesses with the bonds half made, and by drawing the free molecules together, and followed each saddle down on both sides. Isomers of one complex are taken to interconvert freely.", "structures": "The lowest few forms of each molecule and the lowest path's saddles were relaxed in ωB97X-D3(BJ), in def2-TZVP with def2-SVP on C and H. So were that path's intermediates, and the reactants' complex and the deepest one where the potential binds them by over 34 kJ/mol, in one whole spin. That functional also gave the harmonic vibrations (by finite differences), the dipoles, the Mayer bond orders and the Hirshfeld charges, whose free atoms are spherical, spin-restricted Hartree–Fock ones.", "energies": "Single points on those structures in def2-TZVPD, with no counterpoise correction. ωB97M-V is the main method, and each molecule has the spin that is lowest in it. Open shells are unrestricted, and so is a singlet saddle, pair's complex or molecule with a partly filled d shell, where ωB97X-D3(BJ) finds that lower. Those states were tested for stability only in that functional, from which the others start. The d⁰ molecules of Cr, Ru and Os were tested too, unless a doubt says otherwise, but are taken as open shells only where all four functionals prefer that by 8 kJ/mol or more, since exact exchange favours it. Other singlet molecules are restricted and untested. r²SCAN has no exact exchange, and usually puts barriers too low. Spin–orbit coupling is left out, but for the levels of free O, OH and halogen atoms, which are from separate first-order PBE0 runs in our DFT code.", "CCSD(T)": "On restricted Hartree–Fock orbitals with a frozen core, in def2-TZVPP, plus MP2's change on going to def2-QZVPP. It isn't extrapolated to a complete basis. Transition metals' outer s and p shells, and the d shells of Ga to Br and In to I, are correlated in these valence bases with no counterpoise correction, which overbinds their saddles and complexes (by up to 26 kJ/mol, or 39%, in a few tests in MP2).", "thermal_terms": "Ideal gases at 1 bar, of rigid rotors with unscaled harmonic vibrations, each in one conformer. The entropy of modes under about 100 cm⁻¹ is damped by Grimme's formula. All the methods share these terms.", "rates": "Transition-state theory from the free reactants over each saddle, with Eckart's tunnelling. That is in series with their meeting, as hard spheres 5 Å across, and with the products' parting, by detailed balance with such a meeting (or for a single product, with its falling apart at kT/h). They're forward rates, in the limit of high pressure, with any complex in a steady state. An error of 10 kJ/mol changes one eightfold at 300 °C. The shared entropies' error can be tenfold too, and isn't in the spread."}, "known_errors": ["Against measurements on small molecules, ωB97M-V missed three of our five marks. Its reaction enthalpies are off by 7 kJ/mol on average (8%) in 27 cases with no transition metal, which passed, and by 20 (24%) in 14 with one, which missed. Its 16 rates of abstraction are off threefold on average, which passed. Its 12 other rates are off twentyfold, and their changes between like cases by 106%, which missed. The worst are its only two of transition metals: Ti(NMe2)4 with NH3 is ten million times too slow, for no known reason, and Fe(CO)4 with H2, which changes spin, 20,000 times too fast. Its 20 activation energies are off by 7 kJ/mol (42%), which missed. In that order CCSD(T), which lacks that Ti case, is off by 6%, 16%, elevenfold, eightfold and 21%. Four more cases have no calculated rate. Nearly all the rates are of silanes and germanes, and none is of Mo, W, Ru, Rh or Ir, nor of an exchange between centres, a silylation, an addition to an oxo or a transfer of O.", "In 47 random cases with a rate, most of them small, a separate search from other random starts gave one over ten times higher in 1 (2%), by 300,000 times, and over ten times lower in 2.", "DFT refines only the potential's lowest saddle for a stage, unless that fails. "], "molecules": {"SiHCl3": {"spin": "singlet", "reacting_bonds": ["Si–Cl 2.03 Å, order 1.22"], "charges_e": ["Si +0.35"], "dipole_D": 0.83, "symmetry_number": 3}, "HI": {"spin": "singlet", "reacting_bonds": ["H–I 1.61 Å, order 0.99"], "dipole_D": 0.51, "symmetry_number": 1}, "SiHCl2I": {"spin": "singlet", "reacting_bonds": ["Si–I 2.40 Å, order 1.21"], "charges_e": ["Si +0.30"], "dipole_D": 0.76, "symmetry_number": 1}, "HCl": {"spin": "singlet", "reacting_bonds": ["H–Cl 1.28 Å, order 0.99"], "dipole_D": 1.26, "symmetry_number": 1}}, "reaction_enthalpy_at_298_K_kJ_mol": {"ωB97M-V": 21.6, "PW6B95-D3(BJ)": 17.9, "PBE0-D3(BJ)": 15.3, "r²SCAN-D4": 20.5, "CCSD(T)": 18.2, "range": "6.3 kJ/mol, 34% of their mean size", "signs": "agree"}, "of_which_zero_point_kJ_mol": 1.4, "reaction_entropy_at_298_K_J_mol_K": 9.2, "ωB97M-V_reaction_free_energy_at_1_bar_kJ_mol": {"100 °C": 18.3, "200 °C": 17.5, "300 °C": 16.6, "400 °C": 15.8}, "paths": [{"whole_spin": "singlet", "tries": 192, "path": "The lowest found. A lower one may exist.", "stages": [{"saddle_between": "the reactants' complex and the products' complex, by descents in DFT", "imaginary_mode_cm-1": "380i", "enthalpy_over_the_free_reactants_at_298_K_kJ_mol": {"ωB97M-V": 168.0, "PW6B95-D3(BJ)": 156.2, "PBE0-D3(BJ)": 144.2, "r²SCAN-D4": 147.1, "CCSD(T)": 171.5, "range": "27.3 kJ/mol, 17% of their mean size", "signs": "agree"}, "of_which_zero_point_kJ_mol": 0.2, "entropy_at_298_K_J_mol_K": -132.8, "parting": ["Si–Cl 2.34 Å, order 0.66", "H–I 2.08 Å, order 0.30"], "forming": ["Si–I 2.74 Å, order 0.72", "H–Cl 1.40 Å, order 0.68"], "charge_on_the_first_reactants_atoms_e": 0.07, "structure_Å": "Cl 0.00 0.00 0.00; Si 1.30 1.50 0.64; H 1.93 1.76 -0.65; Cl 0.01 2.84 1.45; Cl 1.96 -0.01 2.31; I 3.49 2.76 1.70; H 2.93 0.96 2.58"}]}], "rates": {"°C": [100, 200, 300, 400], "log10_rate_constant_cm3_per_molecule_and_s": {"ωB97M-V": [-36.9, -31.8, -28.4, -26.0], "PW6B95-D3(BJ)": [-35.2, -30.5, -27.3, -25.1], "PBE0-D3(BJ)": [-33.5, -29.1, -26.2, -24.2], "r²SCAN-D4": [-33.9, -29.4, -26.5, -24.4], "CCSD(T)": [-37.4, -32.1, -28.7, -26.3], "range": [3.9, 3.0, 2.5, 2.1]}, "ωB97M-V_log10_chance_per_collision": [-27.3, -22.2, -18.9, -16.6], "ωB97M-V_limited_at_300_°C_by": "a saddle", "ωB97M-V_tunnelling_factor_at_the_highest_saddle": [1.1, 1.1, 1.0, 1.0]}, "run_times": ["search over shapes, conformers and spins, with the learned potential OrbMol-v2, 4 runs (2 to 5 atoms): 7 to 17 s each on 4 vCPUs (AMD EPYC, Intel Xeon).", "ωB97X-D3(BJ) relaxations and vibrations, and single points in four functionals, in PySCF, 2 runs (5 atoms): 83 to 113 s each on 8 vCPUs (AMD EPYC, Intel Xeon).", "ωB97X-D3(BJ) relaxations and vibrations, and single points in four functionals, in PySCF, 2 runs (2 atoms): 8 to 11 s each on 4 vCPUs (AMD EPYC).", "search for a reaction's path, with the learned potential OrbMol-v2, 2 runs (7 atoms): 125 to 141 s each on 16 vCPUs (AMD EPYC, Intel Xeon).", "ωB97X-D3(BJ) saddle search and vibrations, and single points in four functionals, in PySCF (7 atoms): 732 s on 8 vCPUs (AMD EPYC).", "CCSD(T) in a triple-zeta basis, and MP2 in that and a quadruple-zeta one, in PySCF, 2 runs (5 to 7 atoms): 155 to 504 s each on 8 vCPUs (AMD EPYC).", "CCSD(T) in a triple-zeta basis, and MP2 in that and a quadruple-zeta one, in PySCF, 3 runs (2 to 5 atoms): 4 to 143 s each on 4 vCPUs (AMD EPYC)."]}